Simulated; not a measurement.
{"property": "ideal shear strength", "host": "BaZrO3", "host_structure": "cubic perovskite", "load": "shear on (1 1 0) along [1 -1 0]", "series": ["Ideal strengths of cubic perovskite BaZrO3", "The ideal strength of cubic perovskite crystals in shear on (1 1 0) along [1 -1 0]"], "definition": "The crystal's (1 1 0) planes, whose normal is z, are sheared evenly towards [1 -1 0], which is x, with its atoms and the other five stresses relaxed. The ideal strength is the first peak of the true stress against the engineering strain, along a path that keeps the cell's periodicity and the symmetry that the load leaves. It is an upper bound for a crystal with no defects, and real ones usually fail far below it.", "method": "r²SCAN, PBEsol and RPBE each relaxed the crystal and followed its own path, in VASP 6.6.1 (a patched build), in a cell of 5 atoms with 256 k-points and Gaussian smearing of 0.07 eV. All values are from plane waves to 600 eV and the PAW datasets Ba_sv_GW, Zr_sv_GW and O_GW_new. Stresses were corrected for the basis's Pulay stress. An optimiser of ours relaxed whatever the load's symmetry leaves free, until what was left should change the stress by about 1% or 0.02 GPa, though a point, even the peak, can be some 6% high where the crystal is about to give way. The highest point was then nudged, within that symmetry, and relaxed again more tightly. A fall of under 2% or 0.03 GPa isn't counted as a peak. The peak is the highest calculated point, so its strain can be off by half a step, and its stress can be about 2% low. HSE06 is a single point at r²SCAN's peak, on 54 k-points. Its stress is the slope of its energy along that path, with r²SCAN's change to the finer mesh added, so it only estimates its own peak. The runs had no spin. r²SCAN's path was tested near its highest stress, and further back if it was unstable there. The test took the phonons by finite displacements (Phonopy), at the 4 wavevectors of a supercell of 20 atoms with 27 k-points, and long waves in every direction from the elastic constants under that stress. It misses instabilities at other wavevectors, and any that has healed by that strain. Wavevectors are in the conventional cell's reciprocal vectors. A long wave's stiffness isn't given where a phonon at Γ is imaginary. Gaps are those on the k-mesh. There is no spin–orbit coupling, zero-point motion or temperature.", "known_errors": "On the cases calculated so far, the main method missed its check against published measurements, most of them taken from abstracts or at second hand: a crystal's lowest limit in shear differed from the stress at an indenter's first pop-in by 38% (1.9 GPa) at the median of 22 crystals, and was the higher in 12, and the order was right in 83% of the pairs whose measurements differ by over 30%. In a sample of cases, a finer k-mesh with less smearing moved most peaks by under 1%, but several metals' by up to 7%. Where a curve pauses, the mesh can also decide whether that pause counts as the first peak, and so change the value severalfold. Single points in a second code, our DFT code, on the same structures gave most peak stresses within 2%, and all over 1 GPa within 6%. Where PBEsol's peak was estimated in the same way as HSE06's, as a test, it missed that functional's own by 1% at the median, but by over 10% in a few cases.", "peak_stress_GPa": {"r2SCAN": 20.7, "PBEsol": 20.7, "RPBE": 16.1, "HSE06": 20.2}, "agreement": "The methods span 4.6 GPa, or 24% of their mean size.", "strain_at_the_peak_percent": {"r2SCAN": 31.5, "PBEsol": 31.5, "RPBE": 31.5}, "how_the_path_ends": {"r2SCAN, PBEsol and RPBE": "The stress passes through a smooth peak."}, "earlier_instability": "In r²SCAN the path becomes unstable at about 4.2% strain and 4.87 GPa, which is 24% of its highest stress, by a soft phonon at q = (0, 0.5, 0.5). Beyond that the crystal would leave this path. It may fail there, or turn into a less symmetric form that carries more, which wasn't followed.", "peak_stress_over_modulus_under_this_load_r2SCAN": 0.177, "unstrained_crystal": {"space_group": "Pm-3m (221)", "conventional_cell_to_which_the_indices_refer": {"r2SCAN": {"a_ang": 4.205}, "PBEsol": {"a_ang": 4.182}, "RPBE": {"a_ang": 4.261}}, "modulus_under_this_load_from_the_elastic_constants_r2SCAN_GPa": 117, "the_same_from_a_parabola_through_the_path's_first_three_points_r2SCAN_GPa": 117, "structure_r2SCAN": {"cell_ang": [[2.974, 0.0, 2.974], [-2.974, 0.0, 2.974], [0.0, -4.205, 0.0]], "atoms_ang": ["Ba 0.000 0.000 0.000", "Zr 0.000 -2.103 2.974", "O 0.000 0.000 2.974", "O -1.487 -2.103 1.487", "O 1.487 -2.103 1.487"]}}, "path_r2SCAN": {"columns": ["strain_percent", "stress_GPa", "energy_meV_per_atom", "volume_change_percent", "strain_along_z_percent", "the_Zr–O_bond_that_stretches_most_ang", "gap_eV"], "rows": ["0.0 | 0.0 | 0.0 | 0.0 | 0.0 | 2.103 | 3.72", "1.4 | 1.63 | 1.1 | 0.0 | 0.0 | 2.118 | 3.68", "3.5 | 4.05 | 6.6 | 0.1 | 0.1 | 2.142 | 3.61", "7.0 | 7.92 | 26.1 | 0.6 | 0.6 | 2.185 | 3.51", "10.5 | 11.4 | 57.4 | 1.3 | 1.3 | 2.233 | 3.41", "14.0 | 14.4 | 99.1 | 2.3 | 2.2 | 2.284 | 3.31", "17.5 | 16.8 | 149.4 | 3.5 | 3.4 | 2.338 | 3.22", "21.0 | 18.6 | 206.3 | 4.9 | 4.8 | 2.395 | 3.13", "24.5 | 19.8 | 267.8 | 6.4 | 6.4 | 2.453 | 3.04", "28.0 | 20.4 | 332.2 | 8.1 | 8.1 | 2.512 | 2.96", "31.5 | 20.7 | 397.7 | 9.8 | 9.7 | 2.571 | 2.88", "35.0 | 20.4 | 462.8 | 11.6 | 11.5 | 2.631 | 2.77", "38.5 | 19.9 | 526.8 | 13.4 | 13.2 | 2.691 | 2.59"]}, "tests_of_stability_r2SCAN": {"columns": ["strain_percent", "lowest_phonon", "stiffness_of_the_softest_long_wave_GPa"], "rows": ["3.5 | 1.02 THz at q = (0, 0.5, 0.5) | 86.2", "7.0 | 3.38i THz at Γ | –", "10.5 | 5.84i THz at Γ | –", "17.5 | 8.80i THz at Γ | –", "28.0 | 10.96i THz at Γ | –"]}, "path_PBEsol_strain_percent_and_stress_GPa": "0.0 0.0; 1.4 1.68; 3.5 4.17; 7.0 8.14; 10.5 11.7; 14.0 14.7; 17.5 17.1; 21.0 18.9; 24.5 20.0; 28.0 20.5; 31.5 20.7; 35.0 20.3; 38.5 19.7", "path_RPBE_strain_percent_and_stress_GPa": "0.0 0.0; 1.4 1.33; 3.5 3.31; 7.0 6.45; 10.5 9.25; 14.0 11.6; 17.5 13.4; 21.0 14.7; 24.5 15.6; 28.0 16.0; 31.5 16.1; 35.0 15.8; 38.5 15.3", "at_the_highest_stress_r2SCAN": {"space_group": "P2/m (10)", "stresses_xx_yy_zz_yz_xz_xy_GPa_tension_positive": [-0.01, 0.0, 0.0, 0.0, 20.7, 0.0], "bonds_in_the_cell_with_their_lengths_unstrained_and_here_ang": ["2 Zr–O: 2.10 to 2.57", "2 Ba–O: 2.97 to 3.40", "4 Ba–O: 2.97 to 3.29", "2 Ba–O: 2.97 to 3.04", "2 Zr–O: 2.10 to 2.06", "4 Ba–O: 2.97 to 2.83", "2 Zr–O: 2.10 to 1.94"], "structure": {"cell_ang": [[3.973, 0.0, 3.263], [-2.1, 0.0, 3.263], [0.0, -4.12, 0.0]], "atoms_ang": ["Ba 0.000 0.000 0.000", "Zr 0.937 -2.060 3.263", "O 0.937 0.000 3.263", "O -1.050 -2.060 1.632", "O 1.987 -2.060 1.632"]}}, "gaps_there_on_HSE06's_mesh_eV": {"HSE06": 3.88, "r2SCAN": 2.88}, "run_times": ["r²SCAN relaxation of the crystal, in VASP (5 atoms): 113 s on 16 vCPUs (AMD EPYC).", "r²SCAN relaxations along the path, in VASP (5 atoms): 660 s on 16 vCPUs (Intel Xeon).", "HSE06 single point at the peak, in VASP (5 atoms): 484 s on 32 vCPUs (AMD EPYC).", "r²SCAN single point at the peak, in VASP (5 atoms): 24 s on 16 vCPUs (Intel Xeon).", "r²SCAN phonons and stiffness of the unstrained crystal, in VASP (20 atoms): 229 s on 32 vCPUs (AMD EPYC).", "r²SCAN phonons and stiffness of the strained crystal, in VASP, 5 runs (20 atoms): 897 to 1,330 s each on 32 vCPUs (AMD EPYC, Intel Xeon).", "PBEsol relaxation of the crystal, in VASP (5 atoms): 33 s on 16 vCPUs (AMD EPYC).", "PBEsol relaxations along the path, in VASP (5 atoms): 259 s on 16 vCPUs (Intel Xeon).", "RPBE relaxation of the crystal, in VASP (5 atoms): 22 s on 16 vCPUs (Intel Xeon).", "RPBE relaxations along the path, in VASP (5 atoms): 316 s on 16 vCPUs (Intel Xeon)."]}